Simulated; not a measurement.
{"formula": "MgSiF6", "space_group": "Fm-3m", "property": "effective masses", "method": {"name": "r²SCAN without spin–orbit coupling or phonons, as the bare bands' conductivity masses, averaged over each edge's carriers at 300 K", "program": "The DFT code and BoltzTraP2 26.3.1", "known_error": "We have no test on bands as narrow as its holes', whose masses depend strongly on the functional, and whose real carriers often hop as small polarons, while in our tests the electrons' masses of 12 semiconductors were 8% off HSE06's."}, "notes": ["The distance to the next band is the least at one k-point, among the states within 0.1 eV of the edge.", "The remaining notes are on the crystal's structure and ground state.", "The gap of a halide in r²SCAN is typically 25 to 35% too narrow, by our tests."], "caution": "The crystal's structure or ground state is in some doubt; see the notes after the results.", "values": {"electron_mass_mₑ": 0.59, "electron_density_of_states_mass_mₑ": 0.58, "effective_density_of_conduction_states_at_300_K_per_cm3": 1.1e+19, "conduction_bottom_at": "Γ", "distance_to_the_next_conduction_band_eV": 4.12, "hole_mass_mₑ": 3.6, "hole_density_of_states_mass_mₑ": 17, "effective_density_of_valence_states_at_300_K_per_cm3": 1.7e+21, "valence_top_at": "Γ", "distance_to_the_next_valence_band_eV": 0.0}, "structure": {"cell": {"a": 7.315}, "sites": [["Mg", "4a", 0, 0, 0], ["Si", "4b", 0.5, 0.5, 0.5], ["F", "24e", 0.2694, 0, 0]], "relaxed_in": "r²SCAN", "starting_structure": "a guess, made by putting other elements into a structure that a learned potential had relaxed, and scaling its cell"}, "ground_state": {"method": "r²SCAN", "program": "dft", "energy_above_hull_meV_per_atom": 9, "magnetic_order": "none"}, "notes_on_the_results": {"notes": ["Three bands meet at the valence top.", "The remaining notes are on the crystal's structure and ground state.", "The crystal lies 9 meV per atom above another structure of this formula, one built by analogy with a form of MgSnF₆, in space group R-3."]}, "run_times": {"this_property": ["r²SCAN single point with band energies, 4 runs (8 atoms, 5×5×5 k-mesh): from 4 s (bands at 1 k-point) to 11 s (bands at 139 k-points) on 4 vCPUs (AMD EPYC), summing to 30 s.", "r²SCAN single point with band energies, 2 runs (8 atoms, 5×5×5 k-mesh, bands at 320 k-points): 7 to 8 s each on 16 vCPUs (AMD EPYC).", "BoltzTraP2, band interpolation and Boltzmann transport (8 atoms, 4 bands, 209 irreducible k-points): 9 s on 4 vCPUs (AMD EPYC).", "Together these used 6.6 vCPU-minutes."]}}